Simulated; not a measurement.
{"material": "P-6m2 MoP(10-10) on Pna2₁ ZnSiN₂(010)", "family": "metals on semiconductors and insulators", "design": {"substrate": "ZnSiN2", "film": "MoP", "fit": 1}, "method": "One abrupt interface between two stoichiometric slabs in vacuum, at 0 K, with the film strained to the substrate. Indices are on the axes of each space group's standard setting. Each crystal was relaxed beforehand in r²SCAN+rVV10 in VASP. The learned potential PET-MAD ranked its faces and endings, and with D3 chose the arrangement, and but for magnetic metals and some other magnets set the film's thinning and inner displacements and each slab's far face, which DFT holds as they are. r²SCAN+rVV10 in our DFT code (PAW, 480 eV, dipole correction) relaxed up to 6 Å on each side of the interface, and the same atoms of each slab alone, for up to three pairs of endings. The values are those of the pair with the highest work of separation less the cost of its two cuts, which is the potential's less what the bare slabs gain in DFT. Band edges are those of the unstrained bulk crystals in HSE06, plus any spin–orbit shift from r²SCAN in VASP, lined up by the atoms' potentials in each slab's middle, and followed to the interface along any field there.", "check_against_measurements": {"summary": "The barriers were compared with published measurements on 249 pairs, whatever face was measured and with a pair's two barriers related by its measured gap, and were 0.45 eV off for electrons and 0.53 for holes (root mean square), with the largest misses on wide gaps. Their differences between two substrates under one metal beat predicting none, though for electrons only narrowly without the gaps of over 5 eV, but those between two metals on one substrate didn't: they were 0.44 eV off against 0.38, though 70% of those measured at 0.2 eV or more had the right sign. The works were compared with those of 62 pairs, mostly from liquid drops on ceramics or glass and then raised by 28% (the median by which the solid metals' calculated surface energies exceed their liquids' measured surface tensions), and were 0.76 J/m² too high on average, most of all on nitrides, SiC and diamond, and their differences were worse than predicting none (1.04 against 0.54 J/m²). The dipole is unchecked. Where two metals' barriers were calculated to differ by 0.65 eV or more, the measured difference was typically a third of that, so a ranking of metals is the calculation's, and may not hold in real contacts. The 25 electron barriers that were calculated at 0.6 eV or less, with 1.5 eV or more for holes, were 0.5 eV too low on average. About a fifth of the library was added after this comparison: most of its magnets, ordered alloys and semimetals, every crystal of over 24 atoms, and those with Pr, Nd or a noble gas. Eleven electron barriers with those metals, seven of them Cr's, were then 0.77 eV off, or 0.43 without Cr on BN, which was 2.2 eV too low. Three more were stopped unfinished.", "properties": {"electron barrier": {"bar": "missed, with an error in a change of substrate of 0.63 eV, against a bar of 0.40 and 1.31 for predicting no change", "least_change_taken_as_resolved": "0.65 eV"}, "hole barrier": {"bar": "missed, with an error in a change of substrate of 0.80 eV, against a bar of 0.40 and 1.71 for predicting no change", "least_change_taken_as_resolved": "0.8 eV"}}, "failed": {"a barrier's change between two metals on one substrate": "an error of 0.44 eV, against a bar of 0.40 and 0.38 for predicting no change", "work of separation": "an error in a change of 1.04 J/m², against a bar of 0.45 and 0.54 for predicting no change"}}, "known_limit": "Against measurements of liquid metals on crystals with a gap, this method's works of separation did worse than predicting no change. They are those of ideal, clean faces, and can be many times the measured ones, above all on diamond, SiC and nitrides.", "warnings": ["Nothing tests how far the two crystals would react in time, or whether this interface could be grown. Other faces, endings or oxygen contents can give very different values."], "substrate": {"formula": "ZnSiN2", "space_group": "Pna2_1", "lattice_lengths_A": [5.229, 6.244, 5.019], "face": "(010)", "cells_in_the_ending": 1, "outer_planes_before_relaxing": "ZnSiN, N at 0.3 Å, ZnSiN at 1.7 Å, N at 1.9 Å", "on_the_relaxed_bare_face": "each element's outermost atom lies at a depth of 0.0 Å for N, 0.3 Å for Zn and 0.5 Å for Si", "hse06_gap_eV": 4.88, "r2scan_rvv10_gap_without_spin_orbit_coupling_eV": 3.86, "spin_orbit_coupling_included": true, "bare_ionisation_energy_eV": 7.28, "bare_electron_affinity_eV": 2.4}, "film": {"formula": "MoP", "space_group": "P-6m2", "lattice_lengths_A": [3.229, 3.229, 3.18], "face": "(10-10)", "cells_in_the_ending": 1, "outer_planes_before_relaxing": "P, Mo at 0.9 Å, P at 2.8 Å", "on_the_relaxed_bare_face": "each element's outermost atom lies at a depth of 0.0 Å for P and 1.0 Å for Mo", "note": "The lattice lengths are the unstrained crystal's, and the bare levels the strained film's.", "bare_work_function_eV": 5.41}, "fit": "5 cells of MoP(10-10) on 2 of ZnSiN₂(010), with [1-21-6] along [101], in 52.5 Å² and 146 atoms; the film is strained by +2.6% and −0.4% in the plane and −0.5% along its normal", "values": {"electron_barrier_eV": 1.8, "hole_barrier_eV": 3.08, "work_of_separation_J_per_m2": 1.39, "shortest_distance_across_A": 1.75, "interface_dipole_eV": 1.21}, "standard_errors": {"work_of_separation_J_per_m2": 0.02, "electron_barrier_eV": 0.18, "hole_barrier_eV": 0.18, "interface_dipole_eV": 0.16, "shortest_distance_across_A": 0.02}, "definitions": {"electron_barrier_eV": "The substrate's conduction edge less the Fermi level.", "hole_barrier_eV": "The Fermi level less the substrate's valence edge.", "work_of_separation_J_per_m2": "The energy to part the interface into two relaxed slabs, with the film still strained.", "shortest_distance_across_A": "The shortest distance between an atom of the substrate and one of the film.", "interface_dipole_eV": "How far joining raises the film's levels against the substrate's, from where a common vacuum level puts them.", "standard_errors": "Rough allowances for tied endings, a field in a slab, charge in r²SCAN's bands or a semimetal's gap on the k-mesh. They aren't statistical, and leave out the method's own error."}, "search": ["the learned potential PET-MAD, with D3's dispersion, relaxed 32 placings of 2 pairs of endings, and has a work of separation of 1.78 J/m² for this one", "ZnSiN₂ ends, before relaxing and in one cell of its face, in ZnSiN, N at 0.3 Å, ZnSiN at 1.7 Å, N at 1.9 Å", "MoP ends, before relaxing and in one cell of its face, in P, Mo at 0.9 Å, P at 2.8 Å"], "other_endings": ["in the same DFT with ZnSiN₂ ending in another arrangement of the same planes, which ranks 0.06 J/m² behind: electron barrier 2.16 eV, hole barrier 2.72 eV, dipole +0.89 eV and work of separation 1.42 J/m², with a bare ionisation energy of 7.24 eV for ZnSiN₂ and P–N nearest across (its joined cell's furthest atom, of P, moved 0.30 Å)", "another pair of endings ties with the first, in this ranking or in the potential's alone, so its values could have come first"], "bonding": "shortest distance across 1.75 Å (P–N, the film's atom first); contacts within 1.17 times their covalent radii and 0.7 Å of both atoms' shortest: P–N 5.7 per nm² at 1.75–1.85 Å, P–Si 1.9 per nm² at 2.23 Å, P–Zn 1.9 per nm² at 2.28 Å, Mo–Si 1.9 per nm² at 2.64 Å, Mo–Zn 1.9 per nm² at 2.97 Å", "structure": {"cell_A": [[5.019, 5.229, 0.0], [-5.019, 5.229, 0.0], [0.0, 0.0, 44.8]], "symbols": "N Si Zn N N Zn Si N N Si Zn N N Zn Si N N Si Zn N N Zn Si N N Si Zn N N Zn Si N N Si Zn N N Zn Si N N Si Zn N N Zn Si N N Si Zn N N Zn Si N N Si Zn N N Zn Si N N Si Zn N N Zn Si N N Si Zn N N Zn Si N N Si Zn N N Zn Si N N Si Zn N N Zn Si N Mo P Mo P Mo P Mo P Mo P Mo P Mo P Mo P Mo P Mo P Mo P Mo P Mo P Mo P Mo P Mo P Mo P Mo P Mo P Mo P Mo P Mo P Mo P Mo P Mo P", "substrate_atoms": 96, "positions_from_the_learned_potential_A": [[-2.0, 7.35, 6.91], [-2.59, 5.9, 7.42], [-0.12, 2.08, 7.2], [-4.22, 5.56, 7.31], [3.3, 4.92, 8.5], [2.5, 3.09, 8.59], [0.02, 10.07, 8.66], [0.48, 3.18, 8.84], [0.47, 0.56, 10.08], [-0.01, 7.47, 10.24], [-2.51, 5.68, 10.28], [-1.75, 7.56, 10.38], [0.77, 2.91, 11.63], [-0.0, 4.79, 11.8], [2.5, 2.99, 11.79], [2.99, 4.67, 11.96], [-2.03, 7.28, 13.18], [-2.51, 5.61, 13.35], [0.0, 2.18, 13.36], [-4.25, 5.52, 13.52], [3.28, 4.94, 14.75], [2.51, 3.05, 14.91], [-0.0, 10.08, 14.91], [0.48, 3.18, 15.08], [0.48, 0.56, 16.31], [-0.0, 7.46, 16.47], [-2.51, 5.67, 16.48], [-1.74, 7.55, 16.64], [0.77, 2.91, 17.87], [0.0, 4.79, 18.03], [2.51, 2.99, 18.04], [2.99, 4.67, 18.2], [-2.04, 7.28, 19.44], [-2.52, 5.61, 19.58], [0.0, 2.19, 19.6], [-4.25, 5.54, 19.76], [3.26, 4.95, 21.02], [2.51, 3.06, 21.14], [-0.02, 10.09, 21.14], [0.49, 3.2, 21.36], [0.48, 0.62, 22.53], [-0.01, 7.47, 22.67], [-2.54, 5.65, 22.64], [-1.76, 7.46, 22.85], [0.79, 3.04, 24.15], [-0.13, 5.0, 24.24], [2.58, 2.88, 24.29], [3.18, 4.49, 24.41], [-2.0, 2.12, 6.91], [2.42, 5.9, 7.42], [-0.12, 7.31, 7.2], [0.8, 5.56, 7.31], [-1.72, 4.92, 8.5], [-2.52, 3.09, 8.59], [0.02, 4.84, 8.66], [0.48, 8.41, 8.84], [0.47, 5.79, 10.08], [-0.01, 2.24, 10.24], [2.51, 5.68, 10.28], [-1.75, 2.33, 10.38], [0.77, 8.14, 11.63], [-0.0, 10.02, 11.8], [-2.51, 2.99, 11.79], [-2.03, 4.67, 11.96], [2.99, 7.28, 13.18], [2.51, 5.61, 13.35], [0.0, 7.41, 13.36], [0.77, 5.52, 13.52], [-1.74, 4.94, 14.75], [-2.51, 3.05, 14.91], [-0.0, 4.85, 14.91], [0.48, 8.41, 15.08], [0.48, 5.79, 16.31], [-0.0, 2.23, 16.47], [2.51, 5.67, 16.48], [-1.74, 2.32, 16.64], [0.77, 8.13, 17.87], [0.0, 10.02, 18.03], [-2.51, 2.99, 18.04], [-2.03, 4.67, 18.2], [2.99, 7.28, 19.43], [2.51, 5.61, 19.6], [-0.01, 7.4, 19.57], [0.77, 5.52, 19.75], [-1.73, 4.92, 20.98], [-2.53, 3.04, 21.12], [0.01, 4.85, 21.14], [0.45, 8.42, 21.28], [0.5, 5.8, 22.53], [-0.01, 2.26, 22.73], [2.53, 5.64, 22.81], [-1.73, 2.31, 22.88], [0.75, 8.21, 23.99], [0.15, 10.1, 24.22], [-2.61, 2.99, 24.17], [-2.2, 4.68, 24.39], [-2.21, 7.32, 37.89], [3.81, 4.19, 37.22], [2.31, 3.66, 35.32], [3.31, 5.76, 34.41], [-2.21, 7.33, 32.54], [3.81, 4.19, 31.62], [2.31, 3.65, 29.77], [3.31, 5.76, 28.88], [1.74, 5.25, 27.14], [3.63, 4.32, 26.08], [-1.21, 4.19, 37.89], [-0.2, 6.28, 37.22], [-1.71, 5.75, 35.32], [-0.7, 7.85, 34.41], [-1.21, 4.19, 32.54], [-0.2, 6.28, 31.62], [-1.71, 5.78, 29.78], [-0.71, 7.85, 28.81], [-2.22, 7.35, 26.88], [-0.16, 6.3, 26.12], [-0.2, 1.05, 37.89], [0.8, 3.14, 37.22], [-0.7, 2.62, 35.32], [0.3, 4.71, 34.41], [-0.2, 1.05, 32.54], [0.8, 3.14, 31.62], [-0.7, 2.6, 29.77], [0.29, 4.7, 28.93], [-1.14, 4.16, 27.13], [0.66, 3.0, 25.98], [0.8, 8.37, 37.89], [-3.21, 5.23, 37.22], [0.3, 9.94, 35.32], [1.31, 1.57, 34.41], [0.8, 8.37, 32.54], [-3.21, 5.23, 31.62], [0.3, 9.94, 29.75], [1.33, 1.57, 28.81], [-0.15, 0.98, 27.0], [-2.97, 5.22, 25.92], [1.81, 5.23, 37.89], [2.81, 7.32, 37.22], [1.31, 6.8, 35.32], [-2.71, 3.67, 34.41], [1.81, 5.23, 32.54], [2.81, 7.33, 31.62], [1.3, 6.82, 29.76], [-2.72, 3.67, 28.87], [0.79, 8.44, 27.02], [2.83, 7.3, 26.16]], "relaxed_positions_A": [[-2.0, 7.35, 6.91], [-2.59, 5.9, 7.42], [-0.12, 2.08, 7.2], [-4.22, 5.56, 7.31], [3.3, 4.92, 8.5], [2.5, 3.09, 8.59], [0.02, 10.07, 8.66], [0.48, 3.18, 8.84], [0.47, 0.56, 10.08], [-0.01, 7.47, 10.24], [-2.51, 5.68, 10.28], [-1.75, 7.56, 10.38], [0.77, 2.91, 11.63], [-0.0, 4.79, 11.8], [2.5, 2.99, 11.79], [2.99, 4.67, 11.96], [-2.03, 7.28, 13.18], [-2.51, 5.61, 13.35], [0.0, 2.18, 13.36], [-4.25, 5.52, 13.52], [3.28, 4.94, 14.75], [2.51, 3.05, 14.91], [-0.0, 10.08, 14.91], [0.48, 3.18, 15.08], [0.48, 0.56, 16.31], [-0.0, 7.46, 16.47], [-2.51, 5.67, 16.48], [-1.74, 7.55, 16.64], [0.77, 2.91, 17.87], [0.0, 4.79, 18.03], [2.51, 2.99, 18.04], [2.99, 4.67, 18.2], [-2.04, 7.28, 19.43], [-2.52, 5.61, 19.59], [0.0, 2.19, 19.61], [-4.26, 5.53, 19.75], [3.26, 4.95, 21.02], [2.51, 3.06, 21.16], [-0.02, 10.09, 21.15], [0.48, 3.19, 21.34], [0.47, 0.62, 22.52], [-0.01, 7.48, 22.7], [-2.55, 5.67, 22.64], [-1.75, 7.48, 22.86], [0.8, 3.02, 24.12], [-0.15, 4.99, 24.25], [2.58, 2.86, 24.33], [3.14, 4.5, 24.46], [-2.0, 2.12, 6.91], [2.42, 5.9, 7.42], [-0.12, 7.31, 7.2], [0.8, 5.56, 7.31], [-1.72, 4.92, 8.5], [-2.52, 3.09, 8.59], [0.02, 4.84, 8.66], [0.48, 8.41, 8.84], [0.47, 5.79, 10.08], [-0.01, 2.24, 10.24], [2.51, 5.68, 10.28], [-1.75, 2.33, 10.38], [0.77, 8.14, 11.63], [-0.0, 10.02, 11.8], [-2.51, 2.99, 11.79], [-2.03, 4.67, 11.96], [2.99, 7.28, 13.18], [2.51, 5.61, 13.35], [0.0, 7.41, 13.36], [0.77, 5.52, 13.52], [-1.74, 4.94, 14.75], [-2.51, 3.05, 14.91], [-0.0, 4.85, 14.91], [0.48, 8.41, 15.08], [0.48, 5.79, 16.31], [-0.0, 2.23, 16.47], [2.51, 5.67, 16.48], [-1.74, 2.32, 16.64], [0.77, 8.13, 17.87], [0.0, 10.02, 18.03], [-2.51, 2.99, 18.04], [-2.03, 4.67, 18.2], [2.99, 7.28, 19.43], [2.5, 5.61, 19.6], [-0.01, 7.41, 19.59], [0.77, 5.52, 19.74], [-1.73, 4.92, 20.97], [-2.53, 3.04, 21.14], [0.01, 4.86, 21.15], [0.45, 8.41, 21.29], [0.51, 5.81, 22.53], [-0.02, 2.26, 22.73], [2.53, 5.63, 22.84], [-1.74, 2.31, 22.87], [0.75, 8.22, 24.01], [0.14, 10.15, 24.27], [-2.6, 3.01, 24.19], [-2.2, 4.7, 24.35], [-2.17, 7.3, 37.96], [3.86, 4.16, 37.29], [2.35, 3.64, 35.38], [3.36, 5.73, 34.47], [-2.17, 7.3, 32.61], [3.86, 4.16, 31.69], [2.36, 3.62, 29.84], [3.36, 5.73, 28.93], [1.79, 5.27, 27.17], [3.65, 4.28, 26.12], [-1.16, 4.16, 37.96], [-0.16, 6.25, 37.29], [-1.66, 5.73, 35.38], [-0.66, 7.82, 34.47], [-1.16, 4.16, 32.61], [-0.16, 6.25, 31.69], [-1.67, 5.74, 29.85], [-0.67, 7.83, 28.86], [-2.21, 7.36, 26.85], [-0.12, 6.28, 26.14], [-0.16, 1.02, 37.96], [0.85, 3.11, 37.29], [-0.66, 2.59, 35.38], [0.35, 4.68, 34.47], [-0.16, 1.02, 32.61], [0.85, 3.11, 31.69], [-0.65, 2.58, 29.85], [0.34, 4.67, 29.0], [-1.1, 4.13, 27.19], [0.58, 2.94, 25.95], [0.85, 8.34, 37.96], [-3.17, 5.2, 37.29], [0.35, 9.91, 35.38], [1.35, 1.55, 34.47], [0.85, 8.34, 32.61], [-3.17, 5.21, 31.69], [0.34, 9.91, 29.82], [1.36, 1.54, 28.86], [-0.1, 0.92, 26.97], [-2.89, 5.22, 25.92], [1.85, 5.2, 37.96], [2.85, 7.3, 37.29], [1.35, 6.77, 35.38], [-2.66, 3.64, 34.47], [1.85, 5.21, 32.61], [2.85, 7.3, 31.69], [1.35, 6.79, 29.83], [-2.68, 3.64, 28.95], [0.84, 8.38, 27.06], [2.91, 7.32, 26.16]], "largest_force_eV_per_A": 0.058}, "run_times": ["structure search with the learned potential PET-MAD and D3 (146 atoms): 281 s on 16 vCPUs (Intel Xeon).", "r²SCAN+rVV10 potentials and edges of a bulk crystal in our DFT code (16 atoms): 5 s on 16 vCPUs (AMD EPYC).", "HSE06 band edges of a bulk crystal in our DFT code (16 atoms): 12 s on 16 vCPUs (Intel Xeon).", "r²SCAN+rVV10 relaxation of a slab in our DFT code, 5 runs (50 to 146 atoms): 36 to 349 s each on 16 vCPUs (Intel Xeon).", "r²SCAN+rVV10 single point of a slab in our DFT code, 2 runs (146 atoms): 248 to 257 s each on 60 vCPUs (Intel Xeon).", "r²SCAN+rVV10 single point of a slab in our DFT code, 3 runs (50 to 96 atoms): 59 to 128 s each on 16 vCPUs (Intel Xeon)."]}